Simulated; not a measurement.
{"formula": "Ca2Ag3InGe4", "space_group": "P-4m2", "property": "orbital make-up of the electronic states", "method": {"name": "r²SCAN, with Löwdin's projections of the states", "program": "our DFT code", "known_error": "In our tests on 61 crystals, our DFT code and VASP agreed within 0.05 eV on a centre and 1 point on a share nine times in ten, but another choice of orbitals often changes a share by 10 to 60% of itself, and typically moves a centre by 0.1 eV, or by 0.3 for an early metal's d and 0.7 for a metal's p."}, "notes": ["Our DFT code projects the states on free atoms' orbitals, made orthogonal by Löwdin's method, and our own script averages over energy, so counts and shares are approximate.", "A shell's centre is the mean energy of the middle 80% of its filled states, over all its element's atoms, and its marks are the means around their 10% and 90% points. Its count includes its share of the bonds, so a formally empty shell has one too.", "Energies are from the Fermi level, and states are counted down to −12 eV, or −17 for In 5s, In 5p, Ge 4s and Ge 4p. A shell may have gaps between its marks, so its centre is a mean and needn't be a level. Weight in a distant band can pull a mark far out, and the centre too.", "Densities of states are of both spins, and are converged to about 5%, except beside narrow peaks and in dips. Those at the Fermi level are averaged over about 0.1 eV, so beside a steep edge they take in its tail.", "The rest of the states lies in shells that aren't named, such as most elements' outer s, or in no orbital, as between the atoms. Most metals' empty p shells aren't projected on, so their neighbours' counts and shares take in part of that weight.", "The empty d shell of Ca is projected on for the shares, and not for the counts.", "The d shell of Ca is wide enough to take in part of the neighbours' states, so its weight at the Fermi level can be too high.", "These states are calculated without spin–orbit coupling, which would split In 5p."], "structure": {"cell": {"a": 4.269, "c": 11.674}, "sites": [["Ca", "2g", 0, 0.5, 0.2559], ["Ag", "1a", 0, 0, 0], ["Ag", "2g", 0, 0.5, 0.6382], ["In", "1b", 0.5, 0.5, 0], ["Ge", "1c", 0.5, 0.5, 0.5], ["Ge", "1d", 0, 0, 0.5], ["Ge", "2g", 0, 0.5, 0.8533]], "relaxed_in": "r²SCAN", "starting_structure": "a guess, made by putting other elements into a known structure and scaling its cell"}, "values": {"filled_shells": {"Ag 4d": {"electrons_per_atom": 9.8, "centre_eV": -5.44, "lower_mark_eV": -6.2, "upper_mark_eV": -4.1}, "In 5s": {"electrons_per_atom": 1.1, "centre_eV": -6.61, "lower_mark_eV": -10.4, "upper_mark_eV": -2.6}, "In 5p": {"electrons_per_atom": 2.2, "centre_eV": -4.41, "lower_mark_eV": -9.5, "upper_mark_eV": -1.2}, "Ge 4s": {"electrons_per_atom": 1.6, "centre_eV": -8.45, "lower_mark_eV": -10.7, "upper_mark_eV": -2.8}, "Ge 4p": {"electrons_per_atom": 3.3, "centre_eV": -2.9, "lower_mark_eV": -6.6, "upper_mark_eV": -0.6}}, "states_at_the_fermi_level_per_eV_per_atom": 0.25, "mean_states_per_eV_per_atom_in_ranges_from_the_fermi_level": {"−1.5 to 0 eV": 0.39, "−0.3 to 0 eV": 0.26, "0 to 0.3 eV": 0.23, "0 to 1.5 eV": 0.24}, "shares_at_the_fermi_level_percent": {"Ge 4p": 60, "Ca 3d": 13, "Ag 4d": 9, "Ge 4s": 8, "In 5p": 2, "the rest": 8}, "states_at_the_fermi_level_per_eV_per_atom_of_its_element": {"Ca 3d": 0.17, "Ag 4d": 0.072, "In 5s": 0.01, "In 5p": 0.05, "Ge 4s": 0.049, "Ge 4p": 0.38}}, "ground_state": {"method": "r²SCAN", "program": "our DFT code", "energy_above_hull_meV_per_atom": 87, "magnetic_order": "none"}, "notes_on_the_results": {"notes": ["Within 1.5 eV of the Fermi level the density of states, per eV and atom and averaged over about 0.1 eV, is highest (0.63) at the upper end of that range. Within 1.5 eV of the Fermi level it is lowest (0.090) at +0.85 eV."]}, "run_times": {"this_property": ["Our DFT code, r²SCAN single point with density of states, 2 runs (10 atoms, 192 k-points, 1,350-point k-mesh for the density of states): 29 to 33 s each on 16 vCPUs (AMD EPYC).", "Of these, the runs added for the analysis of the shells (methods run: r²SCAN) used 8.8 vCPU-minutes.", "Of these, the runs added for the analysis of the Fermi level (methods run: r²SCAN) used 7.7 vCPU-minutes.", "A calculation may also rest on runs that weren't added for it."]}}